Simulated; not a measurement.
{"formula": "Ca2Au3Ga", "space_group": "Cm", "property": "Bader charges", "method": {"name": "r²SCAN, with Bader's analysis of the density", "program": "our DFT code", "known_error": "In our tests on over 100 crystals, our DFT code's and VASP's mean charges of an element differed by 0.01 e in the median, and by about 0.3 e at most, in perchlorates, where our DFT code's match a calculation with all the electrons."}, "notes": ["Sites are numbered by element in the order of the structure's list, and are given only where an element's atoms differ by 0.05 e or more.", "A Bader charge is not an oxidation state: in a salt it's usually smaller, and in an alloy it also counts how the atoms share the space.", "Our own script averages the atoms' charges, and gives any maximum of the density on a bond between two like atoms of a non-metal or metalloid to those atoms.", "Electrons between the atoms, as in an electride, count as an atom's unless the density has a maximum there.", "The values leave out spin–orbit coupling."], "structure": {"cell": {"a": 10.627, "b": 4.567, "c": 7.194, "beta": 131.55}, "sites": [["Ca", "2a", 0, 0, 0], ["Ca", "2a", 0.0962, 0, 0.6052], ["Au", "2a", 0.3694, 0, 0.5753], ["Au", "2a", 0.411, 0, 0.1948], ["Au", "2a", 0.7079, 0, 0.0166], ["Ga", "2a", 0.7224, 0, 0.4043]], "relaxed_in": "r²SCAN", "starting_structure": "a guess, made by putting other elements into another crystal's structure, and relaxing or resizing it with learned potentials"}, "values": {"mean_charges_e": {"Ca": 1.44, "Au": -1.0, "Ga": 0.13}, "charges_of_unlike_sites_e": {"Au1": -1.11, "Au2": -0.95, "Au3": -0.95}, "mean_basin_volumes_Å3": {"Ca": 13.8, "Au": 28.1, "Ga": 18.5}}, "ground_state": {"method": "r²SCAN", "program": "our DFT code", "energy_above_hull_meV_per_atom": 2, "magnetic_order": "none"}, "notes_on_the_results": {"notes": ["The remaining notes are on the crystal's structure and ground state.", "An estimate puts this formula's other structure higher. It rests on a stored DFT result in VASP's r²SCAN, shifted by a fit to the scale of our DFT code's r²SCAN. Only the shift depends on a structure that a learned potential relaxed."]}, "run_times": {"this_property": ["Our DFT code, r²SCAN single point with Bader charges (6 atoms, 756 k-points): 43 s on 4 vCPUs (AMD EPYC)."]}}